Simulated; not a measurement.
{"formula": "Ta4NiP", "space_group": "I422", "property": "plasma frequency and Fermi velocity", "method": {"name": "r²SCAN", "program": "The DFT code and BoltzTraP2 26.3.1", "known_error": "In our tests on 28 metals, its plasma frequencies missed the measured ones by 13% in the median and were mostly too high, most of all in the magnets Fe and FeSn, at 1.7 and 2.6 times the measured."}, "notes": ["BoltzTraP2 interpolated the bands from 196 irreducible k-points. The sums over the Fermi surface are at 300 K, without spin–orbit coupling. The plasma frequency is Drude's, unscreened. All electrons are taken to have one mean free path λ, which isn't calculated. Correlations that make electrons heavier are left out."], "caution": "The crystal's structure or ground state is in some doubt; see the notes after the results.", "values": {"plasma_frequency_eV": 3.32, "rms_fermi_velocity_1e5_m_per_s": 3.62, "resistivity_times_mean_free_path_1e-16_ohm_m2": 16.8, "lowest_plasma_frequency_eV": 2.66, "highest_plasma_frequency_eV": 4.36, "resistivity_times_mean_free_path_along_best_axis_1e-16_ohm_m2": 9.79, "resistivity_times_mean_free_path_along_worst_axis_1e-16_ohm_m2": 26.2}, "structure": {"cell": {"a": 6.124, "c": 4.927}, "sites": [["Ta", "8j", 0.1604, 0.6604, 0.25], ["Ni", "2a", 0, 0, 0], ["P", "2b", 0, 0, 0.5]], "relaxed_in": "r²SCAN", "starting_structure": "a guess, made by putting other elements into another crystal's structure, and relaxing or resizing it with learned potentials"}, "ground_state": {"method": "r²SCAN", "program": "dft", "energy_above_hull_meV_per_atom": 9, "magnetic_order": "none"}, "notes_on_the_results": {"notes": ["The plasma frequency is 2.66 eV in the ab plane and 4.36 along c, with a root mean square of 3.32. On their own k-mesh, these sums have 0.50 states per eV and atom at the Fermi level.", "The resistivity times λ is 26.2 × 10⁻¹⁶ Ω m² in the ab plane and 9.79 along c, with a harmonic mean of 16.8.", "The remaining notes are on the crystal's structure and ground state.", "The crystal lies 9 meV per atom above another structure of this formula, one from our own calculations in space group P4/nbm."]}, "run_times": {"this_property": ["r²SCAN single point with band energies, 3 runs (6 atoms, 8×8×8 k-mesh): from 15 s (bands at 84 k-points) to 30 s (bands at 320 k-points) on 4 vCPUs (AMD EPYC), summing to 67 s.", "BoltzTraP2, band interpolation and Boltzmann transport, 2 runs (6 atoms, 5 bands): 4 s (84 irreducible k-points) and 4 s (196 irreducible k-points) on 4 vCPUs (AMD EPYC).", "Together these used 5.0 vCPU-minutes."]}}